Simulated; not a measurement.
{"material": "Ibam Ba₂ZnAs₂(010) on Fm-3m PbTe(110)", "family": "junctions of semiconductors and insulators", "design": {"substrate": "PbTe", "film": "Ba2ZnAs2", "fit": 1}, "method": "One abrupt interface between two stoichiometric slabs in vacuum, at 0 K, with the film strained to the substrate. Indices are on the axes of each space group's standard setting. Each crystal was relaxed beforehand in r²SCAN+rVV10 in VASP. The learned potential PET-MAD ranked its faces and endings, and with D3 chose the arrangement, and but for magnetic metals and some other magnets set the film's thinning and inner displacements and each slab's far face, which DFT holds as they are. r²SCAN+rVV10 in our DFT code (PAW, 480 eV, dipole correction) relaxed up to 6 Å on each side of the interface, and the same atoms of each slab alone, for up to three pairs of endings. The values are those of the pair with the highest work of separation less the cost of its two cuts, which is the potential's less what the bare slabs gain in DFT. Band edges are those of the unstrained bulk crystals in HSE06, plus any spin–orbit shift, lined up by the atoms' potentials in each slab's middle, and followed to the interface along any field there. The spin–orbit shifts of PbTe are HSE06's own, on that build. They're how far the whole zone's edges move, against the mean potential, when the coupling is turned on. The spin–orbit shifts of Ba₂ZnAs₂ are from r²SCAN in VASP.", "check_against_measurements": {"summary": "The valence offsets were compared with published measurements on 103 pairs, whatever face was measured, and the conduction offsets on 40, many of them derived from measured gaps. They were 0.91 and 0.93 eV off (root mean square). Half of the valence offsets were within 0.38 eV, but 19 missed by over 1 eV, and the worst by 3.9 eV. Sorted afterwards, those with a face that is said to be made neutral by a partly filled plane, or with a warning of a field, did no better than predicting no change, and those with a gap of over 6 eV were about 1.2 eV off. The work and the dipole are unchecked. About a fifth of the library was added after this comparison: most of its magnets, ordered alloys and semimetals, every crystal of over 24 atoms, and those with Pr, Nd or a noble gas.", "properties": {"valence offset": {"bar": "missed, with a mean error in a change of 0.92 eV, against a bar of 0.35 and 1.76 for predicting no change", "least_change_taken_as_resolved": "0.95 eV"}, "conduction offset": {"bar": "missed, with a mean error in a change of 0.70 eV, against a bar of 0.35 and 1.42 for predicting no change", "least_change_taken_as_resolved": "0.95 eV"}}}, "known_limit": "Our DFT code often warns that a k-mesh, which is shifted off Γ, lacks the crystal's symmetry. For 107 bulk crystals with that warning, the HSE06 gaps were within 0.1 eV of VASP's. Its effect on the slabs is untested.", "warnings": ["Nothing tests how far the two crystals would react in time, or whether this interface could be grown. Other faces, endings or oxygen contents can give very different values."], "caution": "Some of these results are doubtful; see the notes after them.", "substrate": {"formula": "PbTe", "space_group": "Fm-3m", "lattice_lengths_A": [6.508, 6.508, 6.508], "face": "(110)", "cells_in_the_ending": 1, "outer_planes_before_relaxing": "PbTe, PbTe at 2.3 Å", "on_the_relaxed_bare_face": "each element's outermost atom lies at a depth of 0.0 Å for Te and 0.2 Å for Pb", "hse06_gap_eV": 0.2, "r2scan_rvv10_gap_without_spin_orbit_coupling_eV": 1.03, "spin_orbit_coupling_included": true, "bare_ionisation_energy_eV": 4.74, "bare_electron_affinity_eV": 4.54}, "film": {"formula": "Ba2ZnAs2", "space_group": "Ibam", "lattice_lengths_A": [6.881, 13.437, 6.543], "face": "(010)", "cells_in_the_ending": 1, "outer_planes_before_relaxing": "Ba₂, As₂ at 0.4 Å, Zn₂ at 1.9 Å", "on_the_relaxed_bare_face": "each element's outermost atom lies at a depth of 0.0 Å for Ba, 0.4 Å for As and 1.9 Å for Zn", "note": "The lattice lengths are the unstrained crystal's, and the bare levels the strained film's.", "hse06_gap_eV": 1.12, "r2scan_rvv10_gap_without_spin_orbit_coupling_eV": 0.87, "spin_orbit_coupling_included": true, "bare_ionisation_energy_eV": 2.93, "bare_electron_affinity_eV": 1.82}, "fit": "2 cells of Ba₂ZnAs₂(010) on 3 of PbTe(110), with [001] along [001], in 89.8 Å² and 140 atoms; the film is strained by +0.3% and −0.5% in the plane and +0.2% along its normal", "values": {"valence_offset_eV": null, "conduction_offset_eV": null, "work_of_separation_J_per_m2": 0.62, "shortest_distance_across_A": 2.77, "interface_dipole_eV": null, "alignment": null}, "standard_errors": {}, "definitions": {"valence_offset_eV": "The film's valence edge less the substrate's.", "conduction_offset_eV": "The film's conduction edge less the substrate's.", "work_of_separation_J_per_m2": "The energy to part the interface into two relaxed slabs, with the film still strained.", "shortest_distance_across_A": "The shortest distance between an atom of the substrate and one of the film.", "interface_dipole_eV": "How far joining raises the film's levels against the substrate's, from where a common vacuum level puts them."}, "search": ["the learned potential PET-MAD, with D3's dispersion, relaxed 32 placings, and has a work of separation of 0.62 J/m² for this one", "PbTe ends, before relaxing and in one cell of its face, in PbTe, PbTe at 2.3 Å", "Ba₂ZnAs₂ ends, before relaxing and in one cell of its face, in Ba₂, As₂ at 0.4 Å, Zn₂ at 1.9 Å"], "other_endings": [], "bonding": "shortest distance across 2.77 Å (As–Pb, the film's atom first); contacts within 1.17 times their covalent radii and 0.7 Å of both atoms' shortest: As–Pb 1.1 per nm² at 2.77 Å, Ba–Te 4.5 per nm² at 3.42–3.83 Å, Ba–Pb 4.5 per nm² at 3.82–4.16 Å", "structure": {"cell_A": [[0.0, 6.508, 0.0], [-13.805, 0.0, 0.0], [0.0, 0.0, 61.44]], "symbols": "Pb Te Pb Te Pb Te Pb Te Pb Te Pb Te Pb Te Pb Te Pb Te Pb Te Pb Te Pb Te Pb Te Pb Te Pb Te Pb Te Pb Te Pb Te Pb Te Pb Te Pb Te Pb Te Pb Te Pb Te Pb Te Pb Te Pb Te Pb Te Pb Te Pb Te Ba Ba As As Zn Zn As As Ba Ba Ba Ba As As Zn Zn As As Ba Ba Ba Ba As As Zn Zn As As Ba Ba Ba Ba As As Zn Zn As As Ba Ba Ba Ba As As Zn Zn As As Ba Ba Ba Ba As As Zn Zn As As Ba Ba Ba Ba As As Zn Zn As As Ba Ba Ba Ba As As Zn Zn As As Ba Ba", "substrate_atoms": 60, "positions_from_the_learned_potential_A": [[-6.9, 3.42, 7.1], [-6.9, 6.44, 6.92], [-9.2, 6.51, 9.03], [-9.21, 3.23, 9.15], [-6.9, 3.25, 11.56], [-6.9, 6.51, 11.56], [-9.2, 6.51, 13.86], [-9.2, 3.25, 13.86], [-6.9, 3.25, 16.16], [-6.9, 0.0, 16.16], [-9.2, 0.0, 18.46], [-9.2, 3.25, 18.46], [-6.9, 3.25, 20.77], [-6.9, 6.51, 20.77], [-9.2, 0.0, 23.07], [-9.2, 3.25, 23.07], [-6.92, 3.19, 25.43], [-6.84, 6.48, 25.32], [-8.25, 5.54, 28.56], [-9.26, 2.99, 27.59], [-2.3, 3.42, 7.1], [-2.3, 6.44, 6.92], [-4.6, 6.51, 9.03], [-4.6, 3.23, 9.15], [-2.3, 3.25, 11.56], [-2.3, 6.51, 11.56], [-4.6, 6.51, 13.86], [-4.6, 3.25, 13.86], [-2.3, 3.25, 16.16], [-2.3, 0.0, 16.16], [-4.6, 0.0, 18.46], [-4.6, 3.25, 18.46], [-2.3, 3.25, 20.77], [-2.3, 6.51, 20.77], [-4.6, 0.0, 23.07], [-4.6, 3.25, 23.07], [-2.3, 3.33, 25.45], [-2.31, 0.01, 25.53], [-4.92, 0.23, 27.62], [-4.55, 3.22, 27.63], [-11.51, 3.42, 7.1], [-11.51, 6.44, 6.92], [-0.0, 6.51, 9.03], [-0.0, 3.23, 9.15], [-11.5, 3.25, 11.56], [-11.5, 6.51, 11.56], [0.0, 6.51, 13.86], [0.0, 3.25, 13.86], [-11.5, 3.25, 16.16], [-11.5, 0.0, 16.16], [0.0, 0.0, 18.46], [0.0, 3.25, 18.46], [-11.5, 3.25, 20.77], [-11.5, 6.51, 20.77], [0.0, 0.0, 23.07], [0.0, 3.25, 23.07], [-11.55, 3.25, 25.43], [-11.55, 6.48, 25.39], [-13.72, 0.16, 27.48], [-0.03, 3.21, 27.6], [-1.59, 4.81, 54.52], [-5.56, 1.56, 54.52], [-2.18, 1.56, 54.06], [-4.97, 4.81, 54.06], [-3.57, 6.44, 52.61], [-3.58, 3.19, 52.61], [-4.97, 1.56, 51.22], [-2.18, 4.81, 51.22], [-5.7, 4.82, 50.77], [-1.45, 1.56, 50.78], [-4.92, 1.56, 47.82], [-2.23, 4.81, 47.82], [-5.65, 4.83, 47.41], [-1.49, 1.54, 47.41], [-0.12, 3.18, 45.96], [-0.12, 6.44, 45.95], [-1.5, 4.79, 44.5], [-5.65, 1.57, 44.5], [-2.23, 1.55, 44.08], [-4.92, 4.82, 44.08], [-1.46, 4.81, 41.09], [-5.68, 1.55, 41.09], [-2.2, 1.57, 40.68], [-4.95, 4.79, 40.68], [-3.57, 6.44, 39.23], [-3.57, 3.18, 39.22], [-4.95, 1.54, 37.77], [-2.2, 4.83, 37.76], [-5.68, 4.81, 37.35], [-1.47, 1.56, 37.35], [-4.81, 1.51, 34.4], [-2.19, 4.81, 34.38], [-5.66, 4.75, 34.01], [-1.5, 1.57, 33.93], [-6.98, 3.1, 32.61], [-7.01, 6.45, 32.62], [-1.53, 4.86, 31.11], [-5.67, 1.46, 31.15], [-2.04, 1.68, 30.34], [-4.9, 4.75, 30.74], [-8.49, 4.81, 54.52], [-12.46, 1.56, 54.52], [-9.09, 1.56, 54.06], [-11.87, 4.81, 54.06], [-10.48, 6.44, 52.61], [-10.48, 3.19, 52.61], [-11.88, 1.56, 51.22], [-9.08, 4.81, 51.22], [-12.6, 4.82, 50.77], [-8.35, 1.56, 50.78], [-11.82, 1.56, 47.82], [-9.13, 4.81, 47.82], [-12.55, 4.83, 47.41], [-8.4, 1.54, 47.41], [-7.02, 3.18, 45.96], [-7.02, 6.44, 45.95], [-8.4, 4.79, 44.5], [-12.56, 1.57, 44.5], [-9.13, 1.55, 44.08], [-11.82, 4.82, 44.08], [-8.37, 4.81, 41.09], [-12.58, 1.55, 41.09], [-9.1, 1.57, 40.68], [-11.85, 4.79, 40.68], [-10.47, 6.44, 39.23], [-10.48, 3.18, 39.22], [-11.85, 1.54, 37.77], [-9.11, 4.83, 37.76], [-12.58, 4.81, 37.35], [-8.37, 1.56, 37.35], [-11.86, 1.53, 34.38], [-9.21, 4.79, 34.42], [-12.55, 4.79, 33.92], [-8.44, 1.54, 34.01], [-0.12, 3.19, 32.49], [-0.13, 6.44, 32.48], [-8.47, 4.81, 31.25], [-12.54, 1.51, 31.09], [-9.18, 1.62, 30.75], [-12.05, 4.73, 30.32]], "relaxed_positions_A": [[-6.9, 3.42, 7.1], [-6.9, 6.44, 6.92], [-9.2, 6.51, 9.03], [-9.21, 3.23, 9.15], [-6.9, 3.25, 11.56], [-6.9, 6.51, 11.56], [-9.2, 6.51, 13.86], [-9.2, 3.25, 13.86], [-6.9, 3.25, 16.16], [-6.9, 0.0, 16.16], [-9.2, 0.0, 18.46], [-9.2, 3.25, 18.46], [-6.9, 3.25, 20.77], [-6.9, 6.51, 20.77], [-9.2, 0.0, 23.07], [-9.2, 3.25, 23.07], [-6.96, 3.18, 25.29], [-6.84, 6.54, 25.32], [-7.74, 5.06, 28.55], [-9.33, 2.84, 27.56], [-2.3, 3.42, 7.1], [-2.3, 6.44, 6.92], [-4.6, 6.51, 9.03], [-4.6, 3.23, 9.15], [-2.3, 3.25, 11.56], [-2.3, 6.51, 11.56], [-4.6, 6.51, 13.86], [-4.6, 3.25, 13.86], [-2.3, 3.25, 16.16], [-2.3, 0.0, 16.16], [-4.6, 0.0, 18.46], [-4.6, 3.25, 18.46], [-2.3, 3.25, 20.77], [-2.3, 6.51, 20.77], [-4.6, 0.0, 23.07], [-4.6, 3.25, 23.07], [-2.3, 3.45, 25.41], [-2.31, 0.15, 25.56], [-4.78, 0.4, 27.52], [-4.68, 3.43, 27.62], [-11.51, 3.42, 7.1], [-11.51, 6.44, 6.92], [-0.0, 6.51, 9.03], [-0.0, 3.23, 9.15], [-11.5, 3.25, 11.56], [-11.5, 6.51, 11.56], [0.0, 6.51, 13.86], [0.0, 3.25, 13.86], [-11.5, 3.25, 16.16], [-11.5, 0.0, 16.16], [0.0, 0.0, 18.46], [0.0, 3.25, 18.46], [-11.5, 3.25, 20.77], [-11.5, 6.51, 20.77], [0.0, 0.0, 23.07], [0.0, 3.25, 23.07], [-11.61, 3.32, 25.41], [-11.52, 6.53, 25.42], [-13.61, 0.33, 27.57], [-0.08, 3.33, 27.6], [-1.53, 4.71, 54.53], [-5.5, 1.46, 54.54], [-2.12, 1.45, 54.08], [-4.91, 4.71, 54.08], [-3.51, 6.34, 52.62], [-3.52, 3.08, 52.63], [-4.91, 1.45, 51.24], [-2.12, 4.71, 51.24], [-5.64, 4.71, 50.79], [-1.39, 1.45, 50.79], [-4.86, 1.46, 47.84], [-2.17, 4.7, 47.84], [-5.59, 4.72, 47.42], [-1.44, 1.44, 47.43], [-0.06, 3.08, 45.98], [-0.06, 6.33, 45.96], [-1.44, 4.69, 44.51], [-5.59, 1.47, 44.51], [-2.17, 1.45, 44.1], [-4.86, 4.71, 44.1], [-1.41, 4.71, 41.11], [-5.62, 1.45, 41.11], [-2.14, 1.47, 40.69], [-4.89, 4.69, 40.69], [-3.51, 6.33, 39.24], [-3.51, 3.08, 39.23], [-4.89, 1.43, 37.78], [-2.14, 4.72, 37.78], [-5.62, 4.7, 37.37], [-1.41, 1.46, 37.37], [-4.76, 1.42, 34.4], [-2.11, 4.72, 34.39], [-5.6, 4.68, 34.01], [-1.45, 1.48, 33.92], [-6.92, 3.01, 32.61], [-6.96, 6.35, 32.58], [-1.49, 4.77, 31.1], [-5.58, 1.4, 31.12], [-2.03, 1.6, 30.41], [-4.76, 4.71, 30.83], [-8.43, 4.71, 54.53], [-12.4, 1.46, 54.54], [-9.03, 1.45, 54.08], [-11.81, 4.71, 54.08], [-10.42, 6.34, 52.62], [-10.42, 3.08, 52.63], [-11.82, 1.45, 51.24], [-9.02, 4.71, 51.24], [-12.54, 4.71, 50.79], [-8.29, 1.45, 50.79], [-11.76, 1.46, 47.84], [-9.07, 4.7, 47.84], [-12.49, 4.72, 47.42], [-8.34, 1.44, 47.43], [-6.96, 3.08, 45.98], [-6.96, 6.33, 45.96], [-8.34, 4.69, 44.51], [-12.5, 1.47, 44.51], [-9.07, 1.45, 44.1], [-11.76, 4.71, 44.1], [-8.31, 4.71, 41.11], [-12.52, 1.45, 41.11], [-9.04, 1.47, 40.69], [-11.79, 4.69, 40.69], [-10.41, 6.33, 39.24], [-10.42, 3.08, 39.23], [-11.79, 1.43, 37.78], [-9.05, 4.72, 37.78], [-12.52, 4.7, 37.37], [-8.31, 1.46, 37.37], [-11.8, 1.45, 34.35], [-9.12, 4.7, 34.42], [-12.46, 4.7, 33.9], [-8.38, 1.45, 33.99], [-0.06, 3.1, 32.47], [-0.07, 6.34, 32.46], [-8.43, 4.71, 31.22], [-12.49, 1.39, 31.02], [-9.09, 1.5, 30.7], [-11.98, 4.61, 30.32]], "largest_force_eV_per_A": 0.035}, "notes_on_the_results": {"warnings": ["Spin–orbit coupling may close or invert PbTe's gap, so its edges may be out by a few tenths of an eV.", "The joined cell has rearranged, moving an atom of Pb in PbTe by 2.2 Å, and another search could end elsewhere.", "The comparison with measurements had no search of the whole zone, and took every spin–orbit shift from r²SCAN, so it doesn't test how the edges of PbTe are found here."], "why_null": "Values of valence_offset_eV, conduction_offset_eV, interface_dipole_eV and alignment that aren't known to be sound are left out."}, "run_times": ["structure search with the learned potential PET-MAD and D3 (140 atoms): 173 s on 16 vCPUs (Intel Xeon).", "r²SCAN+rVV10 potentials and edges of a bulk crystal in our DFT code, 2 runs (2 to 10 atoms): 8 to 11 s each on 16 vCPUs (AMD EPYC, Intel Xeon).", "HSE06 band edges of a bulk crystal in our DFT code, 2 runs (2 to 10 atoms): 7 to 13 s each on 16 vCPUs (AMD EPYC).", "r²SCAN+rVV10 relaxation of a slab in our DFT code, 3 runs (60 to 140 atoms): 77 to 1,504 s each on 16 vCPUs (AMD EPYC, Intel Xeon).", "r²SCAN+rVV10 single point of a slab in our DFT code, 3 runs (60 to 140 atoms): 52 to 310 s each on 16 vCPUs (AMD EPYC).", "HSE06 band edges of PbTe, at listed points and over the zone, in our DFT code (2 atoms): 8 s on 16 vCPUs (AMD EPYC).", "HSE06 band edges of PbTe over the zone, without and with spin–orbit coupling, each started from r²SCAN, in our DFT code (2 atoms): 23 s on 16 vCPUs (Intel Xeon).", "HSE06 band edges of Ba₂ZnAs₂, at listed points and over the zone, in our DFT code (10 atoms): 20 s on 16 vCPUs (AMD EPYC)."]}